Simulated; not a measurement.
{"material": "F-43m AlSb(110) on Cmcm Gd₃NbO₇(100)", "family": "junctions of semiconductors and insulators", "design": {"substrate": "Gd3NbO7", "film": "AlSb", "fit": 1}, "method": "One abrupt interface between two stoichiometric slabs in vacuum, at 0 K, with the film strained to the substrate. Indices are on the axes of each space group's standard setting. Each crystal was relaxed beforehand in r²SCAN+rVV10 in VASP. The learned potential PET-MAD ranked its faces and endings, and with D3 chose the arrangement, and but for magnetic metals and some other magnets set the film's thinning and inner displacements and each slab's far face, which DFT holds as they are. r²SCAN+rVV10 in our DFT code (PAW, 480 eV, dipole correction) relaxed up to 6 Å on each side of the interface, and the same atoms of each slab alone, for up to three pairs of endings. The values are those of the pair with the highest work of separation less the cost of its two cuts, which is the potential's less what the bare slabs gain in DFT. Band edges are those of the unstrained bulk crystals in HSE06, plus any spin–orbit shift from r²SCAN in VASP, lined up by the atoms' potentials in each slab's middle, and followed to the interface along any field there.", "check_against_measurements": {"summary": "The valence offsets were compared with published measurements on 103 pairs, whatever face was measured, and the conduction offsets on 40, many of them derived from measured gaps. They were 0.91 and 0.93 eV off (root mean square). Half of the valence offsets were within 0.38 eV, but 19 missed by over 1 eV, and the worst by 3.9 eV. Sorted afterwards, those with a face that is said to be made neutral by a partly filled plane, or with a warning of a field, did no better than predicting no change, and those with a gap of over 6 eV were about 1.2 eV off. The work and the dipole are unchecked. About a fifth of the library was added after this comparison: most of its magnets, ordered alloys and semimetals, every crystal of over 24 atoms, and those with Pr, Nd or a noble gas.", "properties": {"valence offset": {"bar": "missed, with a mean error in a change of 0.92 eV, against a bar of 0.35 and 1.76 for predicting no change", "least_change_taken_as_resolved": "0.95 eV"}, "conduction offset": {"bar": "missed, with a mean error in a change of 0.70 eV, against a bar of 0.35 and 1.42 for predicting no change", "least_change_taken_as_resolved": "0.95 eV"}}}, "warnings": ["The 4f electrons of Gd are held in the core, as for a trivalent atom, by pslibrary's PAW files with an added f projector that was set by agreement with VASP.", "Nothing tests whether the two crystals would react, or whether this interface could be grown. Other faces, endings or oxygen contents can give very different values."], "caution": "Some of these results are doubtful; see the notes after them.", "substrate": {"formula": "Gd3NbO7", "space_group": "Cmcm", "lattice_lengths_A": [7.429, 10.543, 7.512], "face": "(100)", "cells_in_the_ending": 1, "outer_planes_before_relaxing": "Gd₂O₄, Gd₂Nb₂O₆ at 1.7 Å", "hse06_gap_eV": 4.26, "r2scan_rvv10_gap_without_spin_orbit_coupling_eV": 3.24, "spin_orbit_coupling_included": true, "bare_ionisation_energy_eV": 4.62, "bare_electron_affinity_eV": 0.36}, "film": {"formula": "AlSb", "space_group": "F-43m", "lattice_lengths_A": [6.165, 6.165, 6.165], "face": "(110)", "cells_in_the_ending": 1, "outer_planes_before_relaxing": "AlSb, AlSb at 2.2 Å", "note": "The lattice lengths are the unstrained crystal's, and the bare levels the strained film's.", "hse06_gap_eV": 1.55, "r2scan_rvv10_gap_without_spin_orbit_coupling_eV": 1.45, "spin_orbit_coupling_included": true, "bare_ionisation_energy_eV": 5.01, "bare_electron_affinity_eV": 3.46}, "fit": "3 cells of AlSb(110) on 1 of Gd₃NbO₇(100), with [1-1-2] along [001], in 79.2 Å² and 176 atoms; the film is strained by −0.5% and −1.3% in the plane and +0.7% along its normal", "values": {"valence_offset_eV": 3.51, "conduction_offset_eV": 0.8, "work_of_separation_J_per_m2": 1.48, "shortest_distance_across_A": 1.74, "interface_dipole_eV": 3.9, "alignment": "staggered (type II), with the lower conduction edge in Gd₃NbO₇ and the higher valence edge in AlSb"}, "standard_errors": {"work_of_separation_J_per_m2": 0.01, "valence_offset_eV": 0.03, "conduction_offset_eV": 0.03, "interface_dipole_eV": 0.4, "shortest_distance_across_A": 0.01}, "definitions": {"valence_offset_eV": "The film's valence edge less the substrate's.", "conduction_offset_eV": "The film's conduction edge less the substrate's.", "work_of_separation_J_per_m2": "The energy to part the interface into two relaxed slabs, with the film still strained.", "shortest_distance_across_A": "The shortest distance between an atom of the substrate and one of the film.", "interface_dipole_eV": "How far joining raises the film's levels against the substrate's, from where a common vacuum level puts them.", "standard_errors": "Rough allowances for tied endings, a field in a slab, charge in r²SCAN's bands or a semimetal's gap on the k-mesh. They aren't statistical, and leave out the method's own error."}, "search": ["the learned potential PET-MAD, with D3's dispersion, relaxed 56 placings of 3 pairs of endings, and has a work of separation of 1.54 J/m² for this one", "Gd₃NbO₇ ends, before relaxing and in one cell of its face, in Gd₂O₄, Gd₂Nb₂O₆ at 1.7 Å", "AlSb ends, before relaxing and in one cell of its face, in AlSb, AlSb at 2.2 Å", "the potential has no spin, and was given Y in place of Gd"], "other_endings": ["in the same DFT with Gd₃NbO₇ ending in O, Gd₂O₃ at 0.7 Å, Gd₂Nb₂O₆ at 2.3 Å, which ranks 0.02 J/m² behind: valence offset +3.57 eV, conduction offset +0.86 eV, dipole +3.10 eV and work of separation 1.46 J/m² (its joined cell's furthest atom, of Al, moved 2.81 Å; less sure, for a rearranged joined cell)", "in the same DFT with Gd₃NbO₇ ending in Gd₂, O₄ at 0.5 Å, Gd₂Nb₂O₆ at 2.0 Å, which ranks 0.89 J/m² behind: valence offset +2.25 eV, conduction offset −0.45 eV, dipole +1.84 eV and work of separation 0.67 J/m² (its joined cell's furthest atom, of O, moved 1.17 Å; less sure, for a rearranged bare slab)", "another pair of endings ties with the first, in this ranking or in the potential's alone, so its values could have come first"], "bonding": "shortest distance across 1.74 Å (Al–O, the film's atom first); contacts within 1.17 times their covalent radii and 0.7 Å of both atoms' shortest: Al–O 5.1 per nm² at 1.74–1.80 Å, Sb–Gd 8.8 per nm² at 3.16–3.84 Å", "structure": {"cell_A": [[7.512, 0.0, 0.0], [0.0, 10.543, 0.0], [0.0, 0.0, 56.0]], "symbols": "Gd Gd O O O O Gd Gd Nb Nb O O O O O O O O O O Gd Gd Gd Gd O O O O Gd Gd Nb Nb O O O O O O O O O O Gd Gd Gd Gd O O O O Gd Gd Nb Nb O O O O O O O O O O Gd Gd Gd Gd O O O O Gd Gd Nb Nb O O O O O O O O O O Gd Gd Gd Gd O O O O Gd Gd Nb Nb O O O O O O O O O O Gd Gd Al Sb Al Sb Al Sb Al Sb Al Sb Al Sb Al Sb Al Sb Al Sb Al Sb Al Sb Al Sb Al Sb Al Sb Al Sb Al Sb Al Sb Al Sb Al Sb Al Sb Al Sb Al Sb Al Sb Al Sb Al Sb Al Sb Al Sb Al Sb Al Sb Al Sb Al Sb Al Sb Al Sb", "substrate_atoms": 110, "positions_from_the_learned_potential_A": [[5.63, 7.39, 7.08], [1.88, 3.15, 7.08], [0.12, 6.66, 7.3], [3.63, 6.66, 7.3], [7.39, 3.9, 7.28], [3.87, 3.9, 7.28], [3.75, 0.0, 9.06], [0.0, 10.54, 9.06], [3.76, 5.27, 8.58], [0.0, 5.28, 8.59], [1.87, 1.58, 8.4], [5.63, 8.96, 8.4], [1.88, 4.63, 8.73], [5.64, 5.91, 8.73], [1.88, 9.4, 8.93], [5.63, 1.15, 8.93], [7.32, 3.97, 10.18], [3.94, 3.97, 10.18], [0.19, 6.57, 10.19], [3.57, 6.57, 10.19], [1.88, 2.9, 10.42], [5.63, 7.64, 10.42], [5.63, 2.58, 10.57], [1.88, 7.96, 10.57], [0.34, 1.28, 10.91], [3.41, 1.28, 10.91], [7.17, 9.26, 10.91], [4.1, 9.26, 10.91], [3.76, 5.27, 12.38], [0.0, 5.27, 12.38], [3.76, 0.0, 12.38], [0.0, 0.0, 12.38], [1.88, 6.7, 12.38], [5.63, 3.84, 12.38], [1.88, 9.85, 12.38], [5.63, 0.7, 12.38], [1.88, 3.91, 12.38], [5.63, 6.64, 12.38], [7.27, 9.24, 13.84], [3.99, 9.24, 13.84], [0.24, 1.3, 13.84], [3.52, 1.3, 13.84], [1.88, 8.1, 14.1], [5.63, 2.44, 14.1], [5.63, 7.72, 14.37], [1.88, 2.83, 14.37], [0.24, 6.58, 14.63], [3.52, 6.58, 14.63], [7.27, 3.97, 14.63], [3.99, 3.97, 14.63], [3.76, 0.0, 16.09], [0.0, 0.0, 16.09], [3.76, 5.27, 16.09], [0.0, 5.27, 16.09], [1.88, 1.43, 16.09], [5.63, 9.11, 16.09], [1.88, 4.57, 16.09], [5.63, 5.97, 16.09], [1.88, 9.18, 16.09], [5.63, 1.37, 16.09], [7.27, 3.97, 17.55], [3.99, 3.97, 17.55], [0.24, 6.58, 17.55], [3.52, 6.58, 17.55], [1.88, 2.83, 17.82], [5.63, 7.72, 17.82], [5.63, 2.44, 18.08], [1.88, 8.1, 18.08], [0.24, 1.3, 18.35], [3.52, 1.3, 18.35], [7.27, 9.24, 18.35], [3.99, 9.24, 18.35], [3.76, 5.23, 19.72], [0.04, 5.24, 19.54], [3.86, 0.05, 19.78], [0.08, 10.53, 19.74], [1.73, 6.75, 19.8], [5.63, 3.81, 19.77], [1.89, 9.83, 19.82], [5.66, 0.77, 19.84], [1.96, 3.86, 19.73], [5.71, 6.63, 19.77], [7.15, 9.29, 21.22], [4.04, 9.24, 21.3], [0.24, 1.34, 21.37], [3.36, 1.23, 21.26], [1.94, 8.08, 21.53], [5.84, 2.74, 21.61], [5.64, 7.7, 21.72], [1.9, 2.86, 21.8], [0.31, 6.86, 22.47], [3.52, 6.48, 21.74], [0.07, 4.36, 21.61], [3.9, 3.93, 21.89], [3.62, 0.02, 23.24], [7.4, 10.46, 23.18], [3.73, 5.34, 23.31], [0.02, 5.28, 23.39], [2.14, 1.66, 23.8], [5.78, 8.92, 23.66], [1.85, 4.55, 23.71], [5.59, 5.91, 23.2], [1.76, 9.46, 23.23], [5.47, 1.3, 23.54], [6.74, 3.51, 23.68], [4.24, 3.8, 24.68], [7.02, 5.92, 25.27], [3.47, 6.84, 24.39], [2.32, 2.98, 25.41], [5.35, 7.5, 25.17], [2.32, 8.56, 48.11], [4.6, 9.59, 48.92], [5.65, 8.87, 46.57], [5.67, 6.21, 46.43], [1.94, 8.85, 44.26], [4.46, 9.71, 44.3], [5.68, 8.86, 42.09], [5.68, 6.21, 42.09], [1.92, 8.86, 39.89], [4.43, 9.72, 39.89], [5.68, 8.86, 37.7], [5.68, 6.21, 37.7], [1.92, 8.86, 35.51], [4.43, 9.72, 35.5], [5.68, 8.86, 33.31], [5.68, 6.21, 33.31], [1.89, 8.88, 31.11], [4.42, 9.71, 31.11], [5.54, 8.93, 28.79], [5.74, 6.24, 28.86], [2.34, 8.59, 27.33], [4.34, 10.1, 26.68], [4.82, 1.53, 48.11], [7.1, 2.56, 48.92], [0.65, 1.84, 46.57], [0.66, 9.73, 46.43], [4.44, 1.82, 44.26], [6.96, 2.68, 44.3], [0.67, 1.83, 42.09], [0.68, 9.72, 42.09], [4.42, 1.83, 39.89], [6.94, 2.69, 39.89], [0.67, 1.83, 37.7], [0.68, 9.72, 37.7], [4.42, 1.83, 35.51], [6.94, 2.69, 35.5], [0.67, 1.83, 33.31], [0.68, 9.72, 33.31], [4.36, 1.83, 31.03], [6.88, 2.72, 31.16], [0.74, 1.84, 29.06], [0.57, 9.72, 28.95], [5.6, 2.66, 24.69], [7.04, 2.52, 26.83], [7.32, 5.05, 48.11], [2.09, 6.08, 48.92], [3.15, 5.36, 46.57], [3.17, 2.7, 46.43], [6.95, 5.33, 44.26], [1.95, 6.19, 44.3], [3.17, 5.34, 42.09], [3.18, 2.69, 42.09], [6.93, 5.34, 39.89], [1.93, 6.21, 39.89], [3.17, 5.34, 37.7], [3.18, 2.69, 37.7], [6.93, 5.34, 35.51], [1.93, 6.21, 35.5], [3.17, 5.34, 33.31], [3.18, 2.69, 33.31], [6.96, 5.38, 31.09], [1.95, 6.24, 31.2], [3.31, 5.17, 29.21], [3.27, 2.58, 28.73], [7.3, 5.18, 26.88], [2.26, 6.01, 27.02]], "relaxed_positions_A": [[5.63, 7.39, 7.08], [1.88, 3.15, 7.08], [0.12, 6.66, 7.3], [3.63, 6.66, 7.3], [7.39, 3.9, 7.28], [3.87, 3.9, 7.28], [3.75, 0.0, 9.06], [0.0, 10.54, 9.06], [3.76, 5.27, 8.58], [0.0, 5.28, 8.59], [1.87, 1.58, 8.4], [5.63, 8.96, 8.4], [1.88, 4.63, 8.73], [5.64, 5.91, 8.73], [1.88, 9.4, 8.93], [5.63, 1.15, 8.93], [7.32, 3.97, 10.18], [3.94, 3.97, 10.18], [0.19, 6.57, 10.19], [3.57, 6.57, 10.19], [1.88, 2.9, 10.42], [5.63, 7.64, 10.42], [5.63, 2.58, 10.57], [1.88, 7.96, 10.57], [0.34, 1.28, 10.91], [3.41, 1.28, 10.91], [7.17, 9.26, 10.91], [4.1, 9.26, 10.91], [3.76, 5.27, 12.38], [0.0, 5.27, 12.38], [3.76, 0.0, 12.38], [0.0, 0.0, 12.38], [1.88, 6.7, 12.38], [5.63, 3.84, 12.38], [1.88, 9.85, 12.38], [5.63, 0.7, 12.38], [1.88, 3.91, 12.38], [5.63, 6.64, 12.38], [7.27, 9.24, 13.84], [3.99, 9.24, 13.84], [0.24, 1.3, 13.84], [3.52, 1.3, 13.84], [1.88, 8.1, 14.1], [5.63, 2.44, 14.1], [5.63, 7.72, 14.37], [1.88, 2.83, 14.37], [0.24, 6.58, 14.63], [3.52, 6.58, 14.63], [7.27, 3.97, 14.63], [3.99, 3.97, 14.63], [3.76, 0.0, 16.09], [0.0, 0.0, 16.09], [3.76, 5.27, 16.09], [0.0, 5.27, 16.09], [1.88, 1.43, 16.09], [5.63, 9.11, 16.09], [1.88, 4.57, 16.09], [5.63, 5.97, 16.09], [1.88, 9.18, 16.09], [5.63, 1.37, 16.09], [7.27, 3.97, 17.55], [3.99, 3.97, 17.55], [0.24, 6.58, 17.55], [3.52, 6.58, 17.55], [1.88, 2.83, 17.82], [5.63, 7.72, 17.82], [5.63, 2.44, 18.08], [1.88, 8.1, 18.08], [0.24, 1.3, 18.35], [3.52, 1.3, 18.35], [7.27, 9.24, 18.35], [3.99, 9.24, 18.35], [3.74, 5.23, 19.79], [0.03, 5.23, 19.61], [3.78, 0.04, 19.82], [0.01, 10.54, 19.79], [1.77, 6.71, 19.8], [5.62, 3.81, 19.8], [1.88, 9.86, 19.84], [5.64, 0.72, 19.83], [1.93, 3.83, 19.77], [5.71, 6.63, 19.79], [7.19, 9.27, 21.25], [4.05, 9.25, 21.32], [0.22, 1.31, 21.38], [3.43, 1.25, 21.3], [1.93, 8.07, 21.58], [5.79, 2.73, 21.68], [5.64, 7.67, 21.79], [1.87, 2.87, 21.89], [0.29, 6.81, 22.45], [3.55, 6.47, 21.76], [0.03, 4.32, 21.67], [3.87, 3.97, 21.92], [3.67, -0.05, 23.34], [7.45, 10.49, 23.28], [3.7, 5.34, 23.38], [-0.02, 5.27, 23.49], [2.07, 1.6, 23.87], [5.74, 8.95, 23.72], [1.84, 4.54, 23.78], [5.58, 5.9, 23.32], [1.77, 9.4, 23.32], [5.46, 1.34, 23.64], [6.77, 3.5, 23.76], [4.24, 3.82, 24.71], [7.08, 5.98, 25.33], [3.43, 6.93, 24.3], [2.33, 2.92, 25.54], [5.28, 7.5, 25.28], [2.31, 8.67, 48.19], [4.59, 9.69, 49.01], [5.65, 8.98, 46.66], [5.67, 6.32, 46.51], [1.94, 8.95, 44.34], [4.46, 9.81, 44.39], [5.68, 8.96, 42.17], [5.68, 6.31, 42.17], [1.92, 8.96, 39.98], [4.43, 9.83, 39.98], [5.68, 8.96, 37.79], [5.68, 6.31, 37.79], [1.92, 8.96, 35.59], [4.43, 9.83, 35.59], [5.68, 8.96, 33.4], [5.68, 6.31, 33.4], [1.89, 8.95, 31.22], [4.41, 9.82, 31.19], [5.53, 9.04, 28.9], [5.77, 6.34, 28.92], [2.28, 8.69, 27.38], [4.31, 10.16, 26.72], [4.82, 1.64, 48.19], [7.1, 2.67, 49.01], [0.64, 1.95, 46.66], [0.66, 9.83, 46.51], [4.44, 1.92, 44.34], [6.96, 2.78, 44.39], [0.67, 1.94, 42.17], [0.68, 9.83, 42.17], [4.42, 1.94, 39.98], [6.94, 2.8, 39.98], [0.67, 1.94, 37.79], [0.68, 9.83, 37.79], [4.42, 1.94, 35.59], [6.94, 2.8, 35.59], [0.67, 1.94, 33.4], [0.68, 9.83, 33.4], [4.36, 1.93, 31.12], [6.88, 2.82, 31.24], [0.77, 1.93, 29.17], [0.57, 9.82, 29.04], [5.62, 2.69, 24.79], [7.03, 2.68, 26.96], [7.32, 5.15, 48.19], [2.09, 6.18, 49.01], [3.15, 5.46, 46.66], [3.17, 2.8, 46.51], [6.95, 5.44, 44.34], [1.95, 6.3, 44.39], [3.17, 5.45, 42.17], [3.18, 2.8, 42.17], [6.93, 5.45, 39.98], [1.93, 6.31, 39.98], [3.17, 5.45, 37.79], [3.18, 2.8, 37.79], [6.93, 5.45, 35.59], [1.93, 6.31, 35.59], [3.17, 5.45, 33.4], [3.18, 2.8, 33.4], [6.96, 5.48, 31.19], [1.96, 6.32, 31.27], [3.32, 5.29, 29.28], [3.29, 2.7, 28.81], [7.39, 5.31, 26.97], [2.35, 6.13, 27.03]], "largest_force_eV_per_A": 0.021}, "notes_on_the_results": {"known_limit": "An outer plane is only partly filled on Gd₃NbO₇(100) (which keeps Gd₂O₄ of a plane of Gd₄O₄). Such a face's bare levels may be far from a real surface's, and so may the line-up where the crystals hardly bond. The comparison with measurements didn't count these among its partly filled polar planes. The crystals have begun to react or mix, which the values include, where atoms have lost at least half of their shortest bonds to their own crystal and are bonded to the other: 1 Al of AlSb (from Sb to O). Where our DFT code holds a lanthanide's 4f shell in the core, it uses pslibrary's PAW files with an added f projector. That projector was set by agreement with VASP, so a repeat in VASP isn't wholly independent. Our DFT code often warns that a k-mesh, which is shifted off Γ, lacks the crystal's symmetry. For 107 bulk crystals with that warning, the HSE06 gaps were within 0.1 eV of VASP's. Its effect on the slabs is untested.", "warnings": ["Alone, the slab of Gd₃NbO₇ carries a field, by which its bare levels were moved 0.13 eV.", "The joined cell has rearranged, moving an atom of O in Gd₃NbO₇ by 1.4 Å and an atom of Al in AlSb by 2.5 Å, and another search could end elsewhere."]}, "run_times": ["structure search with the learned potential PET-MAD and D3 (176 atoms): 982 s on 16 vCPUs (AMD EPYC).", "r²SCAN+rVV10 potentials and edges of a bulk crystal in our DFT code (22 atoms): 8 s on 16 vCPUs (AMD EPYC).", "HSE06 band edges of a bulk crystal in our DFT code (22 atoms): 48 s on 60 vCPUs (AMD EPYC).", "r²SCAN+rVV10 potentials and edges of a bulk crystal in our DFT code (2 atoms): 8 s on 16 vCPUs (AMD EPYC).", "HSE06 band edges of a bulk crystal in our DFT code (2 atoms): 15 s on 16 vCPUs (AMD EPYC).", "r²SCAN+rVV10 relaxation of a slab in our DFT code, 9 runs (110 to 176 atoms): 486 to 4,143 s each on 16 vCPUs (AMD EPYC, Intel Xeon).", "r²SCAN+rVV10 single point of a slab in our DFT code, 6 runs (110 to 176 atoms): 138 to 2,325 s each on 16 vCPUs (AMD EPYC, Intel Xeon).", "r²SCAN+rVV10 relaxation of a slab in our DFT code (66 atoms): 25 s on 16 vCPUs (AMD EPYC).", "r²SCAN+rVV10 single point of a slab in our DFT code (66 atoms): 29 s on 16 vCPUs (AMD EPYC)."]}